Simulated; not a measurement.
{"material": "Pm-3m Fe₄N(110) on Pnma YScO₃(100)", "family": "metals on semiconductors and insulators", "design": {"substrate": "YScO3", "film": "Fe4N", "fit": 1}, "method": "One abrupt interface between two stoichiometric slabs in vacuum, at 0 K, with the film strained to the substrate. Indices are on the axes of each space group's standard setting. Each crystal was relaxed beforehand in r²SCAN+rVV10 in VASP. The learned potential PET-MAD ranked its faces and endings, and with D3 chose the arrangement, and but for magnetic metals and some other magnets set the film's thinning and inner displacements and each slab's far face, which DFT holds as they are. r²SCAN+rVV10 in our DFT code (PAW, 480 eV, dipole correction) relaxed up to 6 Å on each side of the interface, and the same atoms of each slab alone, for up to three pairs of endings. The values are those of the pair with the highest work of separation less the cost of its two cuts, which is the potential's less what the bare slabs gain in DFT. Band edges are those of the unstrained bulk crystals in HSE06, plus any spin–orbit shift from r²SCAN in VASP, lined up by the atoms' potentials in each slab's middle, and followed to the interface along any field there.", "check_against_measurements": {"summary": "The barriers were compared with published measurements on 249 pairs, whatever face was measured and with a pair's two barriers related by its measured gap, and were 0.45 eV off for electrons and 0.53 for holes (root mean square), with the largest misses on wide gaps. Their differences between two substrates under one metal beat predicting none, though for electrons only narrowly without the gaps of over 5 eV, but those between two metals on one substrate didn't: they were 0.44 eV off against 0.38, though 70% of those measured at 0.2 eV or more had the right sign. The works were compared with those of 62 pairs, mostly from liquid drops on ceramics or glass and then raised by 28% (the median by which the solid metals' calculated surface energies exceed their liquids' measured surface tensions), and were 0.76 J/m² too high on average, most of all on nitrides, SiC and diamond, and their differences were worse than predicting none (1.04 against 0.54 J/m²). The dipole is unchecked. Where two metals' barriers were calculated to differ by 0.65 eV or more, the measured difference was typically a third of that, so a ranking of metals is the calculation's, and may not hold in real contacts. The 25 electron barriers that were calculated at 0.6 eV or less, with 1.5 eV or more for holes, were 0.5 eV too low on average. About a fifth of the library was added after this comparison: most of its magnets, ordered alloys and semimetals, every crystal of over 24 atoms, and those with Pr, Nd or a noble gas. Eleven electron barriers with those metals, seven of them Cr's, were then 0.77 eV off, or 0.43 without Cr on BN, which was 2.2 eV too low. Three more were stopped unfinished.", "properties": {"electron barrier": {"bar": "missed, with an error in a change of substrate of 0.63 eV, against a bar of 0.40 and 1.31 for predicting no change", "least_change_taken_as_resolved": "0.65 eV"}, "hole barrier": {"bar": "missed, with an error in a change of substrate of 0.80 eV, against a bar of 0.40 and 1.71 for predicting no change", "least_change_taken_as_resolved": "0.8 eV"}}, "failed": {"a barrier's change between two metals on one substrate": "an error of 0.44 eV, against a bar of 0.40 and 0.38 for predicting no change", "work of separation": "an error in a change of 1.04 J/m², against a bar of 0.45 and 0.54 for predicting no change"}}, "known_limit": "Against measurements of liquid metals on crystals with a gap, this method's works of separation did worse than predicting no change. They are those of ideal, clean faces, and can be many times the measured ones, above all on diamond, SiC and nitrides.", "warnings": ["r²SCAN often makes a magnetic metal's moments too large, as it may Fe₄N's.", "Nothing tests how far the two crystals would react in time, or whether this interface could be grown. Other faces, endings or oxygen contents can give very different values."], "substrate": {"formula": "YScO3", "space_group": "Pnma", "lattice_lengths_A": [5.715, 7.888, 5.417], "face": "(100)", "cells_in_the_ending": 1, "outer_planes_before_relaxing": "O₂, YO at 0.8 Å, Sc₂ at 1.1 Å, YO at 1.4 Å", "on_the_relaxed_bare_face": "each element's outermost atom lies at a depth of 0.0 Å for O, 0.7 Å for Y and 0.9 Å for Sc", "hse06_gap_eV": 6.3, "r2scan_rvv10_gap_without_spin_orbit_coupling_eV": 5.03, "spin_orbit_coupling_included": true, "bare_ionisation_energy_eV": 7.09, "bare_electron_affinity_eV": 0.79}, "film": {"formula": "Fe4N", "space_group": "Pm-3m", "lattice_lengths_A": [3.789, 3.789, 3.789], "face": "(110)", "cells_in_the_ending": 1, "outer_planes_before_relaxing": "Fe₂N, Fe₂ at 1.3 Å, Fe₂N at 2.7 Å", "on_the_relaxed_bare_face": "each element's outermost atom lies at a depth of 0.0 Å for N and 0.1 Å for Fe", "note": "The lattice lengths are the unstrained crystal's, and the bare levels the strained film's.", "bare_work_function_eV": 4.05}, "fit": "2 cells of Fe₄N(110) on 1 of YScO₃(100), with [1-10] along [001], in 42.7 Å² and 120 atoms; the film is strained by +4.1% and +1.1% in the plane and −2.8% along its normal", "values": {"electron_barrier_eV": 3.04, "hole_barrier_eV": 3.26, "work_of_separation_J_per_m2": 2.08, "shortest_distance_across_A": 1.91, "interface_dipole_eV": 0.22}, "standard_errors": {"work_of_separation_J_per_m2": 0.06, "electron_barrier_eV": 0.38, "hole_barrier_eV": 0.38, "interface_dipole_eV": 0.44, "shortest_distance_across_A": 0.03}, "definitions": {"electron_barrier_eV": "The substrate's conduction edge less the Fermi level.", "hole_barrier_eV": "The Fermi level less the substrate's valence edge.", "work_of_separation_J_per_m2": "The energy to part the interface into two relaxed slabs, with the film still strained.", "shortest_distance_across_A": "The shortest distance between an atom of the substrate and one of the film.", "interface_dipole_eV": "How far joining raises the film's levels against the substrate's, from where a common vacuum level puts them.", "standard_errors": "Rough allowances for tied endings, a field in a slab, charge in r²SCAN's bands or a semimetal's gap on the k-mesh. They aren't statistical, and leave out the method's own error."}, "search": ["the learned potential PET-MAD, with D3's dispersion, relaxed 32 placings of 3 pairs of endings, and has a work of separation of 2.77 J/m² for this one", "YScO₃ ends, before relaxing and in one cell of its face, in O₂, YO at 0.8 Å, Sc₂ at 1.1 Å, YO at 1.4 Å", "Fe₄N ends, before relaxing and in one cell of its face, in Fe₂N, Fe₂ at 1.3 Å, Fe₂N at 2.7 Å", "the potential has no spin, and was given Cr in place of Fe", "in the search, magnetic Fe₄N kept its bulk's structure throughout"], "other_endings": ["in the same DFT with Fe₄N ending in Fe₂, Fe₂N at 1.3 Å, Fe₂ at 2.7 Å, which ranks 0.02 J/m² behind: electron barrier 2.28 eV, hole barrier 4.02 eV, dipole +1.10 eV and work of separation 1.96 J/m², with a bare work function of 4.17 eV for Fe₄N and Fe–O nearest across (its joined cell's furthest atom, of Fe, moved 0.50 Å)", "in the same DFT with Fe₄N ending in Fe, Fe₂N at 1.3 Å, Fe₂ at 2.7 Å (the cut goes through a plane of Fe₂, and leaves it partly filled, with Fe), which ranks 0.24 J/m² behind: electron barrier 2.16 eV, hole barrier 4.15 eV, dipole +0.87 eV and work of separation 1.99 J/m², with a bare work function of 3.82 eV for Fe₄N and Fe–O nearest across (its joined cell's furthest atom, of Fe, moved 0.68 Å)", "another pair of endings ties with the first, in this ranking or in the potential's alone, so its values could have come first"], "bonding": "shortest distance across 1.91 Å (Fe–O, the film's atom first); contacts within 1.17 times their covalent radii and 0.7 Å of both atoms' shortest: Fe–O 4.7 per nm² at 1.91 Å, N–Y 4.7 per nm² at 2.34–2.74 Å, Fe–Sc 4.7 per nm² at 3.20 Å", "magnetism": ["bulk Fe₄N is ferromagnetic, with 2.7 to 3.1 µB on Fe and 10.9 µB for each formula unit, which came lowest from 6 collinear starts in VASP's r²SCAN before it was relaxed, by 132 meV for each magnetic atom; longer and non-collinear orders weren't tried, and the real crystal's may differ", "in our DFT code's spheres, which differ from VASP's, its magnetic atoms nearest the interface have 2.6 to 3.0 µB on Fe, against 2.5 to 3.0 µB on Fe at the bare face; inside the slab they have 2.5 to 3.1 µB on Fe", "with spins started as in the bulk, the joined cell has 113.3 µB, and its parts 113.2"], "moments_of_the_structures_atoms_bohr_magnetons": [0.0, 0.0, 0.0, 0.0, -0.0, -0.0, -0.0, -0.0, 0.0, 0.0, -0.0, 0.0, 0.0, 0.0, -0.0, -0.0, 0.0, -0.0, 0.0, 0.0, 0.0, 0.0, -0.0, 0.0, 0.0, 0.0, 0.0, -0.0, 0.0, 0.0, 0.0, 0.0, -0.0, 0.0, -0.0, 0.0, 0.0, 0.0, 0.0, 0.0, 0.0, 0.0, -0.0, 0.0, -0.0, -0.0, 0.0, 0.0, 0.0, 0.0, 0.0, 0.0, 0.0, 0.0, -0.0, -0.0, 0.0, -0.0, 0.0, 0.0, 0.0, 0.0, 0.0, -0.0, -0.01, -0.01, 0.0, 0.0, 0.1, 0.1, 2.86, 2.86, 3.15, 2.68, 0.07, 2.5, 2.49, 3.1, 2.62, 0.07, 2.52, 2.51, 3.13, 2.64, 0.07, 2.48, 2.56, 3.1, 2.59, 0.08, 2.59, 2.59, 2.96, 2.69, 0.07, 2.86, 2.86, 3.15, 2.68, 0.07, 2.5, 2.49, 3.1, 2.62, 0.07, 2.52, 2.5, 3.13, 2.64, 0.07, 2.46, 2.54, 3.1, 2.59, 0.09, 2.53, 2.51, 2.96, 2.7, 0.08], "structure": {"cell_A": [[5.417, 0.0, 0.0], [0.0, 7.888, 0.0], [0.0, 0.0, 46.08]], "symbols": "O O Y O Sc Sc O Y O O O O Y O Sc Sc O Y O O O O Y O Sc Sc O Y O O O O Y O Sc Sc O Y O O O O Y O Sc Sc O Y O O O O Y O Sc Sc O Y O O O O Y O Sc Sc O Y O O Fe Fe Fe Fe N Fe Fe Fe Fe N Fe Fe Fe Fe N Fe Fe Fe Fe N Fe Fe Fe Fe N Fe Fe Fe Fe N Fe Fe Fe Fe N Fe Fe Fe Fe N Fe Fe Fe Fe N Fe Fe Fe Fe N", "substrate_atoms": 70, "positions_from_the_learned_potential_A": [[3.43, 3.81, 6.95], [3.43, 0.14, 6.95], [2.8, 5.92, 7.62], [0.57, 1.97, 7.39], [5.25, 0.12, 7.8], [5.25, 3.83, 7.8], [4.91, 5.92, 7.96], [2.65, 1.98, 7.96], [1.57, 4.49, 8.9], [1.57, 7.35, 8.9], [4.4, 3.44, 9.55], [4.4, 0.51, 9.55], [0.15, 5.92, 10.22], [1.99, 1.97, 10.22], [2.67, 0.02, 10.59], [2.67, 3.92, 10.59], [3.39, 5.92, 10.83], [5.3, 1.97, 10.98], [1.04, 4.48, 11.73], [1.05, 7.35, 11.73], [3.73, 3.41, 12.34], [3.73, 0.53, 12.34], [2.61, 5.92, 13.08], [0.7, 1.97, 13.12], [0.0, 0.0, 13.45], [0.0, 3.94, 13.45], [4.71, 5.92, 13.77], [2.81, 1.97, 13.81], [1.68, 4.48, 14.55], [1.68, 7.36, 14.55], [4.39, 3.41, 15.2], [4.39, 0.53, 15.2], [0.1, 5.92, 15.94], [2.01, 1.97, 15.98], [2.71, 0.0, 16.3], [2.71, 3.94, 16.3], [3.41, 5.92, 16.63], [5.31, 1.97, 16.67], [1.03, 4.48, 17.4], [1.03, 7.36, 17.4], [3.73, 3.41, 18.06], [3.73, 0.53, 18.06], [2.61, 5.92, 18.8], [0.7, 1.97, 18.83], [0.0, 0.0, 19.16], [0.0, 3.94, 19.16], [4.71, 5.92, 19.49], [2.81, 1.97, 19.52], [1.68, 4.48, 20.26], [1.68, 7.36, 20.26], [4.39, 3.43, 20.92], [4.39, 0.51, 20.92], [0.08, 5.92, 21.63], [2.05, 1.97, 21.71], [2.71, 7.86, 22.01], [2.71, 3.97, 22.01], [3.38, 5.92, 22.41], [5.36, 1.97, 22.29], [0.99, 4.41, 23.04], [0.98, 7.42, 23.04], [3.66, 3.46, 23.83], [3.65, 0.47, 23.84], [2.74, 5.92, 24.68], [0.51, 1.97, 24.5], [5.38, 7.84, 24.72], [5.38, 3.99, 24.72], [4.86, 5.91, 24.92], [2.6, 1.97, 25.19], [1.83, 4.09, 25.94], [1.83, 7.73, 25.94], [4.8, 1.97, 39.13], [2.09, 1.97, 39.13], [0.73, 0.0, 37.83], [3.44, 0.0, 37.83], [3.44, 1.97, 37.83], [2.09, 1.97, 36.53], [4.8, 1.97, 36.53], [3.44, 0.0, 35.23], [0.73, 0.0, 35.23], [0.73, 1.97, 35.23], [4.8, 1.97, 33.93], [2.09, 1.97, 33.93], [0.73, 0.0, 32.63], [3.44, 0.0, 32.63], [3.44, 1.97, 32.63], [2.09, 1.97, 31.32], [4.8, 1.97, 31.32], [3.44, 0.0, 30.02], [0.73, 0.0, 30.02], [0.73, 1.97, 30.02], [4.8, 1.97, 28.72], [2.09, 1.97, 28.72], [0.73, 0.0, 27.42], [3.44, 0.0, 27.42], [3.44, 1.97, 27.42], [4.8, 5.92, 39.13], [2.09, 5.92, 39.13], [0.73, 3.95, 37.83], [3.44, 3.95, 37.83], [3.44, 5.92, 37.83], [2.09, 5.92, 36.53], [4.8, 5.92, 36.53], [3.44, 3.95, 35.23], [0.73, 3.95, 35.23], [0.73, 5.92, 35.23], [4.8, 5.92, 33.93], [2.09, 5.92, 33.93], [0.73, 3.95, 32.63], [3.44, 3.95, 32.63], [3.44, 5.92, 32.63], [2.09, 5.92, 31.32], [4.8, 5.92, 31.32], [3.44, 3.95, 30.02], [0.73, 3.95, 30.02], [0.73, 5.92, 30.02], [4.8, 5.92, 28.72], [2.09, 5.92, 28.72], [0.73, 3.95, 27.42], [3.44, 3.95, 27.42], [3.44, 5.92, 27.42]], "relaxed_positions_A": [[3.43, 3.81, 6.95], [3.43, 0.14, 6.95], [2.8, 5.92, 7.62], [0.57, 1.97, 7.39], [5.25, 0.12, 7.8], [5.25, 3.83, 7.8], [4.91, 5.92, 7.96], [2.65, 1.98, 7.96], [1.57, 4.49, 8.9], [1.57, 7.35, 8.9], [4.4, 3.44, 9.55], [4.4, 0.51, 9.55], [0.15, 5.92, 10.22], [1.99, 1.97, 10.22], [2.67, 0.02, 10.59], [2.67, 3.92, 10.59], [3.39, 5.92, 10.83], [5.3, 1.97, 10.98], [1.04, 4.48, 11.73], [1.05, 7.35, 11.73], [3.73, 3.41, 12.34], [3.73, 0.53, 12.34], [2.61, 5.92, 13.08], [0.7, 1.97, 13.12], [0.0, 0.0, 13.45], [0.0, 3.94, 13.45], [4.71, 5.92, 13.77], [2.81, 1.97, 13.81], [1.68, 4.48, 14.55], [1.68, 7.36, 14.55], [4.39, 3.41, 15.2], [4.39, 0.53, 15.2], [0.1, 5.92, 15.94], [2.01, 1.97, 15.98], [2.71, 0.0, 16.3], [2.71, 3.94, 16.3], [3.41, 5.92, 16.63], [5.31, 1.97, 16.67], [1.03, 4.48, 17.4], [1.03, 7.36, 17.4], [3.73, 3.41, 18.06], [3.73, 0.53, 18.06], [2.61, 5.92, 18.8], [0.7, 1.97, 18.83], [0.0, 0.0, 19.16], [0.0, 3.94, 19.16], [4.71, 5.92, 19.49], [2.81, 1.97, 19.52], [1.68, 4.48, 20.26], [1.68, 7.36, 20.26], [4.38, 3.42, 20.9], [4.38, 0.52, 20.9], [0.08, 5.92, 21.65], [2.04, 1.97, 21.72], [2.72, 7.87, 22.02], [2.72, 3.97, 22.02], [3.36, 5.92, 22.39], [5.33, 1.97, 22.33], [0.97, 4.38, 23.02], [0.97, 7.45, 23.02], [3.72, 3.44, 23.8], [3.72, 0.5, 23.8], [2.76, 5.92, 24.73], [0.54, 1.97, 24.53], [5.46, 7.83, 24.74], [5.46, 4.0, 24.74], [4.89, 5.92, 24.87], [2.64, 1.97, 25.12], [1.83, 4.12, 25.82], [1.83, 7.71, 25.82], [4.81, 1.97, 39.06], [2.11, 1.97, 39.06], [0.75, 0.0, 37.76], [3.46, 0.0, 37.76], [3.46, 1.97, 37.76], [2.11, 1.97, 36.46], [4.81, 1.97, 36.46], [3.46, 0.0, 35.15], [0.75, 0.0, 35.15], [0.75, 1.97, 35.15], [4.81, 1.97, 33.85], [2.11, 1.97, 33.85], [0.75, 0.0, 32.55], [3.46, 0.0, 32.55], [3.46, 1.97, 32.55], [2.08, 1.97, 31.29], [4.77, 1.98, 31.17], [3.5, 0.02, 29.95], [0.78, 0.01, 29.99], [0.82, 1.97, 29.93], [5.05, 1.98, 28.45], [2.33, 1.97, 28.69], [1.11, -0.06, 27.59], [3.84, -0.02, 27.49], [3.63, 1.97, 27.24], [4.81, 5.92, 39.06], [2.11, 5.92, 39.06], [0.75, 3.95, 37.76], [3.46, 3.95, 37.76], [3.46, 5.92, 37.76], [2.11, 5.92, 36.46], [4.81, 5.92, 36.46], [3.46, 3.95, 35.15], [0.75, 3.95, 35.15], [0.75, 5.92, 35.15], [4.81, 5.92, 33.85], [2.11, 5.92, 33.85], [0.75, 3.95, 32.55], [3.46, 3.95, 32.55], [3.46, 5.92, 32.55], [2.06, 5.92, 31.33], [4.76, 5.92, 31.18], [3.5, 3.93, 29.95], [0.79, 3.94, 29.99], [0.81, 5.92, 29.97], [5.03, 5.92, 28.52], [2.32, 5.92, 28.75], [1.11, 4.01, 27.59], [3.84, 3.96, 27.49], [3.59, 5.92, 27.34]], "largest_force_eV_per_A": 0.064}, "run_times": ["structure search with the learned potential PET-MAD and D3 (120 atoms): 464 s on 16 vCPUs (AMD EPYC).", "r²SCAN+rVV10 potentials and edges of a bulk crystal in our DFT code (20 atoms): 13 s on 16 vCPUs (AMD EPYC).", "HSE06 band edges of a bulk crystal in our DFT code (20 atoms): 14 s on 60 vCPUs (AMD EPYC).", "r²SCAN+rVV10 relaxation of a slab in our DFT code, 8 runs (50 to 120 atoms): 46 to 2,264 s each on 16 vCPUs (AMD EPYC).", "r²SCAN+rVV10 single point of a slab in our DFT code, 3 runs (120 atoms): 203 to 223 s each on 60 vCPUs (AMD EPYC, Intel Xeon).", "r²SCAN+rVV10 single point of a slab in our DFT code, 4 runs (50 to 70 atoms): 48 to 172 s each on 16 vCPUs (AMD EPYC, Intel Xeon)."]}